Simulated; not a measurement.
{"formula": "Y7Ni5In6Ge3", "space_group": "P-6", "property": "orbital make-up of the electronic states", "method": {"name": "r²SCAN, with Löwdin's projections of the states", "program": "our DFT code", "known_error": "In our tests on 61 crystals, our DFT code and VASP agreed within 0.05 eV on a centre and 1 point on a share nine times in ten, but another choice of orbitals often changes a share by 10 to 60% of itself, and typically moves a centre by 0.1 eV, or by 0.3 for an early metal's d and 0.7 for a metal's p."}, "notes": ["Our DFT code projects the states on free atoms' orbitals, made orthogonal by Löwdin's method, and our own script averages over energy, so counts and shares are approximate.", "A shell's centre is the mean energy of the middle 80% of its filled states, over all its element's atoms, and its marks are the means around their 10% and 90% points. Its count includes its share of the bonds, so a formally empty shell has one too.", "Energies are from the Fermi level, and states are counted down to −12 eV, or −17 for Y 4d, In 5s, In 5p, Ge 4s and Ge 4p. A shell may have gaps between its marks, so its centre is a mean and needn't be a level. Weight in a distant band can pull a mark far out, and the centre too.", "Densities of states are of both spins, and are converged to about 5%, except beside narrow peaks and in dips. Those at the Fermi level are averaged over about 0.1 eV, so beside a steep edge they take in its tail.", "The rest of the states lies in shells that aren't named, such as most elements' outer s, or in no orbital, as between the atoms. Most metals' empty p shells aren't projected on, so their neighbours' counts and shares take in part of that weight.", "The d shell of Y is wide enough to take in part of the neighbours' states, so its weight in the filled states and at the Fermi level can be too high.", "These states are calculated without spin–orbit coupling, which would split In 5p."], "structure": {"cell": {"a": 11.198, "c": 3.995}, "sites": [["Y", "1a", 0, 0, 0], ["Y", "3j", 0.0766, 0.3745, 0], ["Y", "3j", 0.3768, 0.2881, 0], ["Ni", "1c", "1/3", "2/3", 0], ["Ni", "1e", "2/3", "1/3", 0], ["Ni", "3k", 0.2463, 0.0787, 0.5], ["In", "3k", 0.1581, 0.6403, 0.5], ["In", "3k", 0.5129, 0.1592, 0.5], ["Ge", "3k", 0.0733, 0.844, 0.5]], "relaxed_in": "r²SCAN", "starting_structure": "a guess, made by putting other elements into another crystal's structure, and relaxing or resizing it with learned potentials"}, "values": {"filled_shells": {"Y 4d": {"electrons_per_atom": 2.1, "centre_eV": -2.19, "lower_mark_eV": -6.3, "upper_mark_eV": -0.3}, "Ni 3d": {"electrons_per_atom": 8.9, "centre_eV": -1.78, "lower_mark_eV": -2.7, "upper_mark_eV": -0.9}, "In 5s": {"electrons_per_atom": 1.1, "centre_eV": -5.84, "lower_mark_eV": -8.2, "upper_mark_eV": -2.6}, "In 5p": {"electrons_per_atom": 2.3, "centre_eV": -2.59, "lower_mark_eV": -6.4, "upper_mark_eV": -0.5}, "Ge 4s": {"electrons_per_atom": 1.3, "centre_eV": -8.83, "lower_mark_eV": -9.6, "upper_mark_eV": -5.1}, "Ge 4p": {"electrons_per_atom": 3.2, "centre_eV": -2.61, "lower_mark_eV": -4.8, "upper_mark_eV": -0.6}}, "states_at_the_fermi_level_per_eV_per_atom": 0.36, "mean_states_per_eV_per_atom_in_ranges_from_the_fermi_level": {"−1.5 to 0 eV": 0.89, "−0.3 to 0 eV": 0.58, "0 to 0.3 eV": 0.32, "0 to 1.5 eV": 0.45}, "shares_at_the_fermi_level_percent": {"Y 4d": 41, "In 5p": 22, "Ni 3d": 18, "Ge 4p": 8, "In 5s": 1, "the rest": 9}, "states_at_the_fermi_level_per_eV_per_atom_of_its_element": {"Y 4d": 0.44, "Ni 3d": 0.27, "In 5s": 0.017, "In 5p": 0.27, "Ge 4s": 0.01, "Ge 4p": 0.19}}, "ground_state": {"method": "r²SCAN", "program": "our DFT code", "energy_above_hull_meV_per_atom": 0, "magnetic_order": "none"}, "notes_on_the_results": {"notes": ["Within 1.5 eV of the Fermi level the density of states, per eV and atom and averaged over about 0.1 eV, is highest (1.97) at the lower end of that range. Within 1.5 eV of the Fermi level it is lowest (0.29) at +0.10 eV."]}, "run_times": {"this_property": ["Our DFT code, r²SCAN single point with density of states (21 atoms, 144 k-points, 833-point k-mesh for the density of states): 92 s on 16 vCPUs (AMD EPYC)."]}}